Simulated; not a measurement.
{"material": "amorphous Si₆₄Mg₃₆ oxynitride with 12% N", "family": "silicate, aluminate and oxynitride glasses", "design": {"Al": 0, "Mg": 36, "Sr": 0, "La": 0, "Y": 0, "Sc": 0, "Ta": 0, "Ti": 0, "nitrogen": 12}, "nominal_atomic_percent": {"Si": 25.13, "Mg": 14.13, "O": 53.45, "N": 7.29}, "method": "One small cell of this glass, which a learned potential quenched from the melt. r²SCAN in the DFT code relaxed the atoms without spin, in a cell whose volume the potential had set, and HSE06 was run on the result. A gap lies between a cell's highest filled and lowest empty levels at Γ, so tail and defect states count. The formation energy is from the elements' crystals and O₂ and N₂ molecules, with no correction. The quench is many orders of magnitude faster than any real melt's, and the glass has no hydrogen or pores, so a deposited film may be denser or lighter. This composition may crystallise, unmix or lose nitrogen when it is really melted.", "check_against_measurements": "None of these values has been checked against measurements.", "atoms_in_the_cell": {"Mg": 12, "N": 6, "O": 43, "Si": 20}, "shows_crystalline_order": false, "formation_energy_ev_per_atom": -2.648, "r2scan_gap_ev": 3.608, "hse06_gap_ev": 4.561, "relaxation": {"converged": true, "steps": 5, "energy_change_ev": -0.105, "largest_force_left_ev_per_angstrom": 0.052}, "structure_from_the_learned_potential": {"cubic_cell_side_angstrom": 10.12, "positions_angstrom": {"Mg": [[4.453, 0.528, 7.398], [8.025, 6.809, 8.7], [5.436, 5.274, 4.864], [8.655, 9.963, 7.827], [1.432, 8.738, 1.96], [7.852, 2.985, 6.245], [5.544, 8.251, 0.011], [6.763, 8.035, 3.008], [6.238, 4.916, 1.427], [5.429, 3.566, 8.745], [4.158, 6.733, 7.672], [1.072, 8.123, 9.01]], "N": [[0.506, 8.351, 5.435], [8.061, 7.987, 6.937], [3.95, 3.95, 5.263], [0.138, 1.891, 8.438], [7.808, 9.071, 4.478], [5.17, 7.298, 5.844]], "O": [[1.336, 0.889, 5.995], [8.547, 0.267, 9.833], [0.349, 1.379, 1.17], [2.124, 9.181, 0.179], [2.695, 6.831, 5.053], [6.474, 1.398, 4.412], [8.173, 1.052, 2.452], [4.438, 2.42, 7.463], [3.326, 1.406, 0.596], [2.294, 7.441, 7.57], [4.513, 7.874, 3.315], [4.596, 9.711, 9.256], [4.002, 5.311, 3.095], [3.118, 9.327, 5.151], [5.974, 9.737, 6.455], [7.482, 5.267, 9.843], [1.139, 10.079, 3.426], [7.239, 4.6, 5.282], [4.905, 6.687, 1.024], [0.645, 5.81, 6.438], [6.76, 3.443, 2.689], [5.959, 7.546, 8.337], [9.866, 3.508, 5.819], [5.584, 1.243, 1.925], [9.564, 4.644, 8.289], [2.615, 0.632, 8.234], [7.155, 8.521, 1.102], [9.212, 4.459, 3.421], [1.612, 4.057, 3.89], [3.568, 2.801, 2.716], [6.876, 6.045, 3.102], [8.694, 2.956, 0.151], [10.046, 1.998, 3.726], [9.316, 7.856, 9.804], [1.975, 3.671, 7.253], [8.858, 6.617, 4.643], [5.021, 3.485, 0.512], [4.264, 4.871, 7.825], [8.107, 1.023, 6.371], [7.253, 3.358, 8.069], [2.334, 7.092, 1.971], [0.381, 9.478, 7.88], [9.626, 9.267, 1.909]], "Si": [[4.417, 2.289, 1.429], [9.833, 0.817, 2.592], [7.152, 0.235, 5.33], [8.02, 5.356, 4.066], [8.859, 8.055, 5.379], [3.152, 0.156, 9.736], [0.508, 4.321, 7.056], [3.916, 7.902, 4.866], [3.599, 3.698, 6.863], [3.839, 6.716, 2.229], [8.63, 8.991, 0.644], [1.468, 9.728, 4.998], [8.271, 4.022, 9.139], [3.233, 3.975, 3.781], [9.594, 1.638, 9.937], [6.35, 8.091, 6.806], [1.078, 0.797, 7.63], [1.505, 7.124, 6.154], [0.141, 3.504, 4.177], [6.817, 1.864, 2.837]]}}, "structure_relaxed_by_dft": {"cubic_cell_side_angstrom": 10.12, "positions_angstrom": {"Mg": [[4.443, 0.525, 7.386], [8.036, 6.802, 8.706], [5.45, 5.262, 4.828], [8.663, 9.999, 7.825], [1.421, 8.72, 1.967], [7.86, 3.002, 6.244], [5.55, 8.25, 0.019], [6.799, 8.022, 3.009], [6.251, 4.884, 1.459], [5.405, 3.567, 8.762], [4.165, 6.728, 7.67], [1.063, 8.128, 9.016]], "N": [[0.526, 8.366, 5.462], [8.077, 7.985, 6.943], [3.969, 3.938, 5.253], [0.112, 1.893, 8.422], [7.821, 9.077, 4.487], [5.179, 7.302, 5.854]], "O": [[1.326, 0.89, 6.008], [8.564, 0.263, 9.828], [0.343, 1.403, 1.18], [2.113, 9.18, 0.19], [2.717, 6.824, 5.078], [6.451, 1.38, 4.404], [8.158, 1.054, 2.441], [4.419, 2.416, 7.468], [3.328, 1.417, 0.571], [2.298, 7.433, 7.593], [4.525, 7.852, 3.317], [4.571, 9.684, 9.251], [4.022, 5.283, 3.066], [3.118, 9.333, 5.123], [5.996, 9.742, 6.481], [7.463, 5.251, 9.815], [1.116, 10.083, 3.428], [7.254, 4.631, 5.304], [4.904, 6.679, 1.023], [0.648, 5.82, 6.443], [6.73, 3.427, 2.722], [5.972, 7.549, 8.335], [9.86, 3.526, 5.804], [5.572, 1.234, 1.908], [9.534, 4.657, 8.26], [2.607, 0.616, 8.231], [7.161, 8.521, 1.098], [9.201, 4.465, 3.416], [1.616, 4.068, 3.88], [3.563, 2.783, 2.717], [6.878, 6.037, 3.126], [8.672, 2.965, 0.153], [10.017, 2.002, 3.735], [9.32, 7.845, 9.814], [1.986, 3.714, 7.248], [8.867, 6.64, 4.63], [5.024, 3.488, 0.532], [4.296, 4.87, 7.801], [8.118, 1.043, 6.353], [7.235, 3.335, 8.063], [2.333, 7.081, 1.999], [0.376, 9.474, 7.888], [9.623, 9.264, 1.904]], "Si": [[4.405, 2.288, 1.425], [9.812, 0.822, 2.591], [7.162, 0.252, 5.324], [8.034, 5.367, 4.082], [8.88, 8.063, 5.382], [3.138, 0.153, 9.733], [0.505, 4.318, 7.048], [3.931, 7.902, 4.867], [3.612, 3.707, 6.855], [3.834, 6.697, 2.233], [8.636, 8.991, 0.637], [1.47, 9.745, 4.996], [8.253, 4.008, 9.12], [3.237, 3.96, 3.776], [9.599, 1.665, 9.939], [6.367, 8.096, 6.807], [1.07, 0.788, 7.645], [1.523, 7.128, 6.166], [0.143, 3.509, 4.159], [6.793, 1.854, 2.832]]}}, "run_times": ["a learned potential's quench at 7 K/ps in LAMMPS, 4 melts to a run, 4 runs (398 to 402 atoms): 3,398 to 5,217 s each on 4 vCPUs (AMD EPYC).", "a learned potential's quench of 6 small cells in LAMMPS (79 atoms): 239 s on 4 vCPUs (AMD EPYC).", "r²SCAN relaxation, 6 runs (79 to 82 atoms): 17 to 56 s each on 16 vCPUs (AMD EPYC, Intel Xeon).", "r²SCAN single point, 6 runs (79 to 82 atoms): 6 to 11 s each on 16 vCPUs (Intel Xeon).", "HSE06 single point, 6 runs (79 to 82 atoms): 19 to 32 s each on 16 vCPUs (Intel Xeon)."]}